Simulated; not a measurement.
{"series": "Wet etching by HF₂⁻, with 3 further water molecules: Si–OSiH₃, with OH or OSiH₃ on the centre", "what_changes": "the number of OSiH₃ groups on the centre", "about": "These values are gathered from the members' own records, and the series may have further members that aren't given here. A pair of members is compared in the methods that have both. The methods disagree on it if two put it in opposite orders, each by more than any stated margin, and it's otherwise too close to tell if one is within that margin. Signs are counted likewise. A percentage is null where the mean size is within the margin. Agreement between methods doesn't show that they're right.", "quantities": [{"quantity": "the free-energy barrier at 25 °C, in kJ/mol, as the largest rise from the separate reactants, their complex or an intermediate", "methods_and_checks": ["Each cluster is a free molecule, whose name gives the bond that breaks after a dash, or as atoms 1 and 2 of its SMILES, and one step's rate isn't a film's etch rate. The functionals' values are def2-TZVPD single points by PySCF 2.15.1, in SMD water unless another continuum is named, on B3LYP-D4's structures, which a learned potential proposed, and with B3LYP-D4's vibrations. Any CCSD(T) is Psi4 1.11's DLPNO, with MP2's correction to the basis limit and ωB97M-V's solvation. The separate reactants are the cluster alone, and the etchant with its waters, each at 1 mol/L but for water, which is pure. Every method's barrier is along the path whose top is the lowest found by ωB97M-V, though it may start from a minimum beside that path, and every method's highest free energy is on that same path, which needn't be the lowest by the other methods. These calculations missed their check against measurements. ωB97M-V's barriers are 13 kJ/mol (17%) off on average for molecules in water, and order 49 of 53 clearly different pairs rightly, but its differences are about as far off as the measured ones are large. Against films' etch rates it's 27 kJ/mol (30%) off for Si, Ge and their compounds, and 44 (54%) too low for metals' oxides. It orders only 24 of 35 clear pairs of films rightly, and wrongly makes nitride faster than silica in dilute HF, and Ge slower than Si in H₂O₂."], "members": [{"member": "Si(OH)₃–OSiH₃", "note": "Associative.", "ωB97M-V": 54.3, "PBE0-D3(BJ)": 54.3, "r²SCAN-D4": 41.3, "LC-ωPBE-D3(BJ)": 61.2, "CCSD(T)": 66.5, "ωB97M-V in C-PCM": 50.2}, {"member": "Si(OSiH₃)(OH)₂–OSiH₃", "note": "Associative. Its record lists a doubt.", "ωB97M-V": 56.4, "PBE0-D3(BJ)": 58.3, "r²SCAN-D4": 43.6, "LC-ωPBE-D3(BJ)": 64.7, "CCSD(T)": 71.1, "ωB97M-V in C-PCM": 55.1}, {"member": "Si(OSiH₃)₂(OH)–OSiH₃", "note": "Associative.", "ωB97M-V": 54.3, "PBE0-D3(BJ)": 59.5, "r²SCAN-D4": 46.8, "LC-ωPBE-D3(BJ)": 64.9, "CCSD(T)": 70.7, "ωB97M-V in C-PCM": 52.4}, {"member": "Si(OSiH₃)₃–OSiH₃", "note": "Associative. Its record lists a doubt.", "ωB97M-V": 63.9, "PBE0-D3(BJ)": 71.3, "r²SCAN-D4": 61.8, "LC-ωPBE-D3(BJ)": 72.2, "ωB97M-V in C-PCM": 68.6}], "agreement": {"margin": 4.0, "all methods": {"on_each_member's_sign": {"agree": 4, "disagree": 0}, "on_each_pair's_order": {"agree": 3, "disagree": 0, "too_close_to_tell": 3}}, "PBE0-D3(BJ) against ωB97M-V": {"on_each_member's_sign": {"agree": 4, "disagree": 0}, "on_each_pair's_order": {"agree": 3, "disagree": 0, "too_close_to_tell": 3}, "mean_difference": 3.62, "mean_absolute_difference_as_percent_of_the_mean_size": 6.3, "mean_absolute_difference_in_changes_between_members_as_percent_of_their_mean_size": 82.5}, "r²SCAN-D4 against ωB97M-V": {"on_each_member's_sign": {"agree": 4, "disagree": 0}, "on_each_pair's_order": {"agree": 3, "disagree": 0, "too_close_to_tell": 3}, "mean_difference": -8.85, "mean_absolute_difference_as_percent_of_the_mean_size": 15.5, "mean_absolute_difference_in_changes_between_members_as_percent_of_their_mean_size": 123.0}, "LC-ωPBE-D3(BJ) against ωB97M-V": {"on_each_member's_sign": {"agree": 4, "disagree": 0}, "on_each_pair's_order": {"agree": 3, "disagree": 0, "too_close_to_tell": 3}, "mean_difference": 8.53, "mean_absolute_difference_as_percent_of_the_mean_size": 14.9, "mean_absolute_difference_in_changes_between_members_as_percent_of_their_mean_size": 35.9}, "ωB97M-V in C-PCM against ωB97M-V": {"on_each_member's_sign": {"agree": 4, "disagree": 0}, "on_each_pair's_order": {"agree": 3, "disagree": 0, "too_close_to_tell": 3}, "mean_difference": -0.65, "mean_absolute_difference_as_percent_of_the_mean_size": 5.2, "mean_absolute_difference_in_changes_between_members_as_percent_of_their_mean_size": 87.4}, "CCSD(T) against ωB97M-V": {"on_each_member's_sign": {"agree": 3, "disagree": 0}, "on_each_pair's_order": {"agree": 0, "disagree": 0, "too_close_to_tell": 3}, "mean_difference": 14.4, "mean_absolute_difference_as_percent_of_the_mean_size": 26.2, "mean_absolute_difference_in_changes_between_members_as_percent_of_their_mean_size": null}}}, {"quantity": "the path's highest free energy above the separate reactants at 25 °C, in kJ/mol", "methods_and_checks": ["Each cluster is a free molecule, whose name gives the bond that breaks after a dash, or as atoms 1 and 2 of its SMILES, and one step's rate isn't a film's etch rate. The functionals' values are def2-TZVPD single points by PySCF 2.15.1, in SMD water unless another continuum is named, on B3LYP-D4's structures, which a learned potential proposed, and with B3LYP-D4's vibrations. Any CCSD(T) is Psi4 1.11's DLPNO, with MP2's correction to the basis limit and ωB97M-V's solvation. The separate reactants are the cluster alone, and the etchant with its waters, each at 1 mol/L but for water, which is pure. Every method's barrier is along the path whose top is the lowest found by ωB97M-V, though it may start from a minimum beside that path, and every method's highest free energy is on that same path, which needn't be the lowest by the other methods. These calculations missed their check against measurements. ωB97M-V's barriers are 13 kJ/mol (17%) off on average for molecules in water, and order 49 of 53 clearly different pairs rightly, but its differences are about as far off as the measured ones are large. Against films' etch rates it's 27 kJ/mol (30%) off for Si, Ge and their compounds, and 44 (54%) too low for metals' oxides. It orders only 24 of 35 clear pairs of films rightly, and wrongly makes nitride faster than silica in dilute HF, and Ge slower than Si in H₂O₂."], "members": [{"member": "Si(OH)₃–OSiH₃", "ωB97M-V": 54.3, "PBE0-D3(BJ)": 54.3, "r²SCAN-D4": 41.3, "LC-ωPBE-D3(BJ)": 61.2, "CCSD(T)": 66.5, "ωB97M-V in C-PCM": 50.2}, {"member": "Si(OSiH₃)(OH)₂–OSiH₃", "ωB97M-V": 56.4, "PBE0-D3(BJ)": 58.3, "r²SCAN-D4": 43.6, "LC-ωPBE-D3(BJ)": 64.7, "CCSD(T)": 71.1, "ωB97M-V in C-PCM": 55.1}, {"member": "Si(OSiH₃)₂(OH)–OSiH₃", "ωB97M-V": 54.3, "PBE0-D3(BJ)": 59.5, "r²SCAN-D4": 46.8, "LC-ωPBE-D3(BJ)": 64.9, "CCSD(T)": 70.7, "ωB97M-V in C-PCM": 52.4}, {"member": "Si(OSiH₃)₃–OSiH₃", "ωB97M-V": 63.9, "PBE0-D3(BJ)": 71.3, "r²SCAN-D4": 61.8, "LC-ωPBE-D3(BJ)": 72.2, "ωB97M-V in C-PCM": 68.6}], "agreement": {"margin": 4.0, "all methods": {"on_each_member's_sign": {"agree": 4, "disagree": 0}, "on_each_pair's_order": {"agree": 3, "disagree": 0, "too_close_to_tell": 3}}, "PBE0-D3(BJ) against ωB97M-V": {"on_each_member's_sign": {"agree": 4, "disagree": 0}, "on_each_pair's_order": {"agree": 3, "disagree": 0, "too_close_to_tell": 3}, "mean_difference": 3.62, "mean_absolute_difference_as_percent_of_the_mean_size": 6.3, "mean_absolute_difference_in_changes_between_members_as_percent_of_their_mean_size": 82.5}, "r²SCAN-D4 against ωB97M-V": {"on_each_member's_sign": {"agree": 4, "disagree": 0}, "on_each_pair's_order": {"agree": 3, "disagree": 0, "too_close_to_tell": 3}, "mean_difference": -8.85, "mean_absolute_difference_as_percent_of_the_mean_size": 15.5, "mean_absolute_difference_in_changes_between_members_as_percent_of_their_mean_size": 123.0}, "LC-ωPBE-D3(BJ) against ωB97M-V": {"on_each_member's_sign": {"agree": 4, "disagree": 0}, "on_each_pair's_order": {"agree": 3, "disagree": 0, "too_close_to_tell": 3}, "mean_difference": 8.53, "mean_absolute_difference_as_percent_of_the_mean_size": 14.9, "mean_absolute_difference_in_changes_between_members_as_percent_of_their_mean_size": 35.9}, "ωB97M-V in C-PCM against ωB97M-V": {"on_each_member's_sign": {"agree": 4, "disagree": 0}, "on_each_pair's_order": {"agree": 3, "disagree": 0, "too_close_to_tell": 3}, "mean_difference": -0.65, "mean_absolute_difference_as_percent_of_the_mean_size": 5.2, "mean_absolute_difference_in_changes_between_members_as_percent_of_their_mean_size": 87.4}, "CCSD(T) against ωB97M-V": {"on_each_member's_sign": {"agree": 3, "disagree": 0}, "on_each_pair's_order": {"agree": 0, "disagree": 0, "too_close_to_tell": 3}, "mean_difference": 14.4, "mean_absolute_difference_as_percent_of_the_mean_size": 26.2, "mean_absolute_difference_in_changes_between_members_as_percent_of_their_mean_size": null}}}]}